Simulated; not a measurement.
{"formula": "Sr2PtCmO6", "space_group": "P2_1/c", "property": "plasma frequency and Fermi velocity", "method": {"name": "r²SCAN", "program": "The DFT code and BoltzTraP2 26.3.1", "known_error": "In our tests on 28 metals, its plasma frequencies missed the measured ones by 13% in the median and were mostly too high, most of all in the magnets Fe and FeSn, at 1.7 and 2.6 times the measured."}, "notes": ["BoltzTraP2 interpolated the bands from 534 irreducible k-points. The sums over the Fermi surface are at 300 K, without spin–orbit coupling. The plasma frequency is Drude's, unscreened. All electrons are taken to have one mean free path λ, which isn't calculated. Correlations that make electrons heavier are left out.", "In reality an actinide's 5f bands are much changed by spin–orbit coupling and by correlation, which are left out, so these figures are only a rough guide wherever those bands reach the Fermi level.", "These are the figures of the magnetic order that is given, and can change much with that order.", "The remaining notes are on the crystal's structure and ground state.", "Nearly all the compounds of Cm from which the hull is built are copies of like elements' compounds, so a missing competing phase is likelier than usual.", "Without a U, r²SCAN can turn an insulating oxide or halide with moments into a metal.", "r²SCAN can choose the wrong magnetic order in a metal."], "values": {"plasma_frequency_eV": 1.03, "rms_fermi_velocity_1e5_m_per_s": 0.86, "resistivity_times_mean_free_path_1e-16_ohm_m2": 43.6, "lowest_plasma_frequency_eV": 0.96, "highest_plasma_frequency_eV": 1.12, "resistivity_times_mean_free_path_along_best_axis_1e-16_ohm_m2": 36.7, "resistivity_times_mean_free_path_along_worst_axis_1e-16_ohm_m2": 54.2, "spin_polarisation_of_current_percent": 100}, "structure": {"cell": {"a": 5.832, "b": 5.876, "c": 10.044, "beta": 124.94}, "sites": [["Sr", "4e", 0.2384, 0.0395, 0.7485], ["Pt", "2a", 0, 0, 0], ["Cm", "2d", 0.5, 0, 0.5], ["O", "4e", 0.152, 0.2261, 0.457], ["O", "4e", 0.23, 0.6993, 0.4567], ["O", "4e", 0.3162, 0.0206, 0.2348]], "relaxed_in": "r²SCAN", "starting_structure": "a guess, made by putting other elements into another crystal's structure, with its cell estimated from like compounds, by learned potentials and a fit to DFT's volumes"}, "ground_state": {"method": "r²SCAN", "program": "dft", "energy_above_hull_meV_per_atom": 0, "magnetic_order": "ferromagnetic"}, "notes_on_the_results": {"notes": ["The plasma frequency is 1.12 eV along b, 1.01 at 17° from a and 0.96 at 17° from the normal to the ab plane, with a root mean square of 1.03.", "The resistivity times λ is 36.7 × 10⁻¹⁶ Ω m² along b, 43.2 at 13° from a and 54.2 at 13° from the normal to the ab plane, with a harmonic mean of 43.6.", "The mean plasma frequency is 1.03 eV for the majority spin and 0.00 eV for the minority spin, which add in squares. In these sums the two spins have 0.78 and 0.00 states per eV and atom. With one relaxation time, the current's spin polarisation is 100%, in favour of the majority spin."]}, "run_times": {"this_property": ["r²SCAN single point with band energies, 6 runs (20 atoms, 384 k-points, spin-polarised): from 91 s (bands at 84 k-points) to 4.5 min (bands at 267 k-points) on 16 vCPUs, summing to 16 min.", "BoltzTraP2, band interpolation and Boltzmann transport, 3 runs (20 atoms, 12 bands): from 4 s (84 irreducible k-points) to 4 s (534 irreducible k-points) on 4 vCPUs (AMD EPYC), summing to 12 s.", "Together these used 4.4 vCPU-hours."]}}